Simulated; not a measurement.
{"formula": "InRhI6", "space_group": "C2", "property": "orbital make-up of the electronic states", "method": {"name": "r²SCAN+rVV10, with Löwdin's projections of the states", "program": "our DFT code", "known_error": "In our tests on 61 crystals, our DFT code and VASP agreed within 0.05 eV on a centre and 1 point on a share nine times in ten, but another choice of orbitals often changes a share by 10 to 60% of itself, and typically moves a centre by 0.1 eV, or by 0.3 for an early metal's d and 0.7 for a metal's p."}, "notes": ["Our DFT code projects the states on free atoms' orbitals, made orthogonal by Löwdin's method, and our own script averages over energy, so counts and shares are approximate.", "A shell's centre is the mean energy of the middle 80% of its filled states, over all its element's atoms, and its marks are the means around their 10% and 90% points. Its count includes its share of the bonds, so a formally empty shell has one too.", "Energies are from the valence-band top, and states are counted down to −12 eV, or −17 for In 5s, In 5p and I 5p. A shell may have gaps between its marks, so its centre is a mean and needn't be a level. Weight in a distant band can pull a mark far out, and the centre too.", "The shares of the highest filled and the lowest empty state are means over any states that are degenerate with them. Those within 0.3 eV can differ, since a flatter band nearby can outweigh that state.", "The rest of the states lies in shells that aren't named, such as most elements' outer s, or in no orbital, as between the atoms. Most metals' empty p shells aren't projected on, so their neighbours' counts and shares take in part of that weight.", "These states are calculated without spin–orbit coupling, which would split I 5p and In 5p.", "The remaining notes are on the crystal's structure and ground state.", "In our tests on compounds of Rh, Ir, Pd, Pt or Au with oxygen or a halogen, the gap in r²SCAN+rVV10 was typically 30 to 50% narrower than HSE06's, which may itself be too wide.", "With spin–orbit coupling a gap in r²SCAN+rVV10 is usually too narrow, so it needn't be nearer the real one than the gap without."], "structure": {"cell": {"a": 7.084, "b": 12.219, "c": 7.026, "beta": 108.83}, "sites": [["In", "2a", 0, 0, 0], ["Rh", "2a", 0, 0.6662, 0], ["I", "4c", 0.2258, 0.8206, 0.2411], ["I", "4c", 0.2311, 0.5132, 0.239], ["I", "4c", 0.2319, 0.6653, 0.7647]], "relaxed_in": "r²SCAN+rVV10", "starting_structure": "a guess, made by putting other elements into another crystal's structure, and relaxing or resizing it with learned potentials"}, "values": {"filled_shells": {"In 5s": {"electrons_per_atom": 1.1, "centre_eV": -5.81, "lower_mark_eV": -11.7, "upper_mark_eV": -2.9}, "In 5p": {"electrons_per_atom": 1.7, "centre_eV": null, "lower_mark_eV": null, "upper_mark_eV": -1.4}, "Rh 4d": {"electrons_per_atom": 8.1, "centre_eV": -2.18, "lower_mark_eV": -3.8, "upper_mark_eV": -0.4}, "I 5p": {"electrons_per_atom": 5.1, "centre_eV": -2.01, "lower_mark_eV": -4.1, "upper_mark_eV": -0.4}}, "shares_within_0.3_eV_of_the_valence_band_top_percent": {"I 5p": 78, "Rh 4d": 21, "the rest": 1}, "shares_within_0.3_eV_of_the_conduction_band_bottom_percent": {"I 5p": 52, "Rh 4d": 40, "In 5s": 2, "In 5p": 1, "the rest": 5}, "shares_of_the_highest_filled_state_percent": {"I 5p": 83, "Rh 4d": 16}, "shares_of_the_lowest_empty_state_percent": {"I 5p": 50, "Rh 4d": 41, "In 5s": 2, "In 5p": 1, "the rest": 6}}, "ground_state": {"method": "r²SCAN+rVV10", "program": "our DFT code", "energy_above_hull_meV_per_atom": 3, "magnetic_order": "none"}, "notes_on_the_results": {"notes": ["Part of In 5p lies far down, among the s bands, which pull its lower mark down to −12.5 eV, and can pull its centre too, which comes out at −5.73 eV, so neither is given as a value."]}, "run_times": {"this_property": ["Our DFT code, r²SCAN+rVV10 single point with density of states (8 atoms, 100 k-points, 900-point k-mesh for the density of states): 36 s on 16 vCPUs (AMD EPYC)."]}}